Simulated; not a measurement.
{"formula": "La2ZnGe6", "space_group": "Cmce", "property": "Bader charges", "method": {"name": "r²SCAN, with Bader's analysis of the density", "program": "our DFT code", "known_error": "In our tests on over 100 crystals, our DFT code's and VASP's mean charges of an element differed by 0.01 e in the median, and by about 0.3 e at most, in perchlorates, where our DFT code's match a calculation with all the electrons."}, "notes": ["Sites are numbered by element in the order of the structure's list, and are given only where an element's atoms differ by 0.05 e or more.", "A Bader charge is not an oxidation state: in a salt it's usually smaller, and in an alloy it also counts how the atoms share the space.", "Our own script averages the atoms' charges, and gives any maximum of the density on a bond between two like atoms of a non-metal or metalloid to those atoms.", "Electrons between the atoms, as in an electride, count as an atom's unless the density has a maximum there."], "values": {"mean_charges_e": {"La": 1.45, "Zn": 0.16, "Ge": -0.51}, "charges_of_unlike_sites_e": {"Ge1": -0.29, "Ge2": -0.87, "Ge3": -0.95, "Ge4": -0.29, "Ge5": -0.33}, "mean_basin_volumes_Å3": {"La": 22.5, "Zn": 15.4, "Ge": 22.7}}, "structure": {"cell": {"a": 8.781, "b": 8.298, "c": 21.606}, "sites": [["La", "16g", 0.2488, 0.1262, 0.0833], ["Zn", "8f", 0, 0.1236, 0.8497], ["Ge", "8f", 0, 0.0857, 0.3055], ["Ge", "8f", 0, 0.1215, 0.5379], ["Ge", "8f", 0, 0.1287, 0.9683], ["Ge", "8f", 0, 0.1661, 0.1949], ["Ge", "16g", 0.2128, 0.1243, 0.6949]], "relaxed_in": "r²SCAN", "starting_structure": "a guess, made by putting other elements into another crystal's structure, and relaxing or resizing it with learned potentials"}, "ground_state": {"method": "r²SCAN", "program": "our DFT code", "energy_above_hull_meV_per_atom": 0, "magnetic_order": "none"}, "run_times": {"this_property": ["Our DFT code, r²SCAN single point with Bader charges (36 atoms, 120 k-points): 87 s on 16 vCPUs (Intel Xeon)."]}}